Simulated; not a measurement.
{"film": "amorphous In–Ga–Zn oxide (In:Ga:Zn = 2:3:1)", "defect": "one added F", "series": "Added F atoms in amorphous In–Ga–Zn oxide (In:Ga:Zn = 2:3:1), from site to site", "method": "Plane-wave PAW DFT in our DFT code, at the one k-point (¼, ¼, ¼) and at the film's own fixed lattice. r²SCAN found the structures, with the middle of a smooth cutoff at 330 eV in the searches and then at 540 eV. HSE06, DD-PBE0 and HISS are single points at those structures, at 510 eV. DD-PBE0 has 1/ε∞ = 0.282 of exact exchange, by the film's calculated ε∞, and HISS is a double range-separated hybrid. An even number of electrons was relaxed without spin, and then tested for a lower magnetic state in r²SCAN, but not in the hybrids. \"HSE06, relaxed\" is no single point, but has each structure converged again in HSE06. At each charge DFT relaxed starting structures about the site. Where a first round of those gave a form of the wanted sort, with an even number of electrons, a learned potential proposed more. The lowest form of that sort was taken, which needn't be the lowest in the cell. Where hops were searched, it then settled, step by step, into any lower minimum that it reaches with its charge kept, either over less than 0.2 eV or, if that minimum is no hop away, by a way no higher than its lowest hop. The film wasn't annealed about it. Only the ion F⁻ was searched, between the film's atoms or in the place of an O that it pushes out. The first starts lay within about 3.5 Å of the chosen O, and were followed wherever they relaxed to. A hop moves the defect by over 1.5 Å, or changes which anions are bonded to each other. It keeps its charge all the way, and in r²SCAN has a barrier back of at least 0.15 eV. Ways on which the charge leaves for a band weren't aimed at, and don't count. A move of under 2.5 Å counts only if the ion both loses a metal and gains one. Changing places with an O was hardly searched. A hop may only cross the void that it's in, and leaving that can take several times as much, so the lowest doesn't show how mobile it is. A hop's barrier is r²SCAN's highest saddle over the start, with no zero-point energy or correction for images. Where it has several, those within 0.1 eV of that one were tested too, and some lower ones, as where its prefactor is large. Its rate adds the waiting time over any of them that lengthens the wait by a quarter or more in some method. An untested one may still be the slowest. A rate is along that one way, and counts no time in any minimum but the start. A hop's end may fall further. A single hop may be undone, so these aren't the activation energies of diffusion. Climbing-image nudged elastic bands (NEBs) ran towards the likeliest neighbouring minima. A saddle was sought at each hump, and any that converged was relaxed down both sides, until saddles, or NEBs with no hump, joined the two ends, or a few rounds had run. The lowest hops found are given, with each sort of end in turn. Rates are from harmonic transition-state theory with quantum modes and no thermal expansion, times Skodje and Truhlar's tunnelling factor for a parabolic barrier. A prefactor is one saddle's rate divided by exp(−barrier/kT), so it includes the zero-point energy, which the barrier leaves out. Every method's rate has r²SCAN's prefactor, in which any other mode within 15 cm⁻¹ of zero counts as 15. The modes are the whole cell's, at the lower cutoff. Structures and charges are r²SCAN's. A way that was still unjoined after a few rounds of NEBs was dropped, unless those put it under every joined hop, in which case more were run. In, Ga and Zn count as bonded to O, F or N within 2.65, 2.35 and 2.5 Å, and to Cl within 0.35 more. Two anions are bonded within 2.1 Å, or 2.3 with Cl. A metal's count of O leaves out an added O₂. Its bond to O is broken or made if it passes that length by 0.15 Å on both sides.", "film's_making": "The film is modelled by 8 cubic, periodic and stoichiometric cells of 174 atoms, with no surface and no hydrogen of their own. A learned potential cooled each from a melt, at 10 K/ps from 1,900 to 700 K, at no pressure. r²SCAN relaxed the cells to zero pressure, though a cube keeps a shear stress of about 1 GPa, and aged them: it put a vacancy (neutral, and +2) or a proton at each O, or a hydride beside each metal atom, relaxed, undid that and relaxed again, and kept any form that was over 0.04 eV lower with no O–O or metal–metal bond. A wider search can still find lower ones. A sputtered or ALD film isn't made so, and its structure may differ.", "known_errors": "At 14 sites of seven such defects in two compositions, r²SCAN's search was repeated with about twice the starts and paths. Two, of F and Cl in an O's place, found lower starts and hadn't ended. Of the others' 14 lowest barriers, eight stayed within 0.05 eV, and six fell, by 3 to 23%, so a lower hop is often missed. Converged again in cells four times as large, in r²SCAN at the lower cutoff, 13 barriers moved by 0.06 eV (root mean square; 4% of their mean), and one of them by about 20%. Another, which moves 26 atoms, didn't converge there. At the same structures, 94 r²SCAN barriers, none of them O₂'s, differed in VASP by 0.05 eV (root mean square; 4% of their mean), and the oxide ion's by 9%. Against the RPA at the same structures, 131 barriers of F, Cl, N₂ and the oxide ion differed by 8% in r²SCAN, 4% in HSE06, 5% in DD-PBE0 and 14% in HISS (root mean squares, over their mean of 1.3 eV). These defects' prefactors weren't tested, and nor was the harmonic approximation.", "lab_check": "We know of no measured barrier or rate that is surely this defect's, so these values are unchecked.", "cell": {"atoms": "In24 Ga36 Zn12 O102", "side_Å": 13.04, "film's_density_g/cm³": 5.81}, "site": "cell 4, site 168, an O that was chosen at random, apart from its cell's others", "charges": [{"charge": "−1", "start": {"it_is": "a fluoride ion", "its_anions": [{"atom": "F", "its_metals_(and_how_many_O_each_has)": "In at 2.22 Å (5 O), In at 2.29 Å (4 O)", "Bader_charge_e": -0.82}]}, "search": "21 relaxations at neighbouring places, 25 NEBs and 29 saddles, some of which may be the same", "hops": [{"hop": "F moves to another place", "its_move_Å": 2.96, "its_metals": {"kept": "none", "lost": "In2", "gained": "GaZn2"}, "saddles_on_the_way": 1, "film's_change": {"furthest_move": "F by 2.96 Å", "move_over_0.5_Å": "1 F and 2 O", "bonds_broken": "1 Zn–O", "bonds_made": "1 Ga–O and 1 Zn–O"}, "saddle": {"its_unstable_mode_moves_most": "F", "its_anions": [{"atom": "F", "its_metals_(and_how_many_O_each_has)": "Ga at 1.92 Å (4 O)", "Bader_charge_e": -0.82}], "atoms_within_3.5_Å_of_the_moving_F_xyz": "F 0.00 0.00 0.00; Ga -1.90 0.27 -0.11; O -1.57 2.08 -0.41; O -2.12 -1.58 -0.16; Zn -0.56 -2.48 -0.76; O 2.12 0.61 -1.60; Ga 2.68 0.87 0.10; Zn 0.73 0.24 -2.75; O 0.61 -2.77 0.92; In 0.01 3.03 0.39; O 1.83 2.26 0.96; O -2.53 0.15 1.76; O 2.97 -0.52 1.23; In 1.65 -1.46 2.42", "imaginary_wavenumber_cm⁻¹": 112}, "end": {"it_is": "a fluoride ion", "its_anions": [{"atom": "F", "its_metals_(and_how_many_O_each_has)": "Zn at 1.97 Å (3 O), Ga at 2.00 Å (4 O), Zn at 2.10 Å (5 O)", "Bader_charge_e": -0.8}]}, "end_over_the_start_eV": {"r²SCAN": 1.01, "HSE06": 0.92, "DD-PBE0": 0.91, "HISS": 0.92, "HSE06, relaxed": 0.92}, "barrier_eV": {"r²SCAN": 1.48, "HSE06": 1.45, "DD-PBE0": 1.46, "HISS": 1.55, "HSE06, relaxed": 1.45}, "barrier's_range_across_methods": {"eV": 0.1, "percent_of_their_mean": 7}, "zero-point_change_eV": 0.0, "rates": {"100 °C": {"prefactor_THz": 7.0, "log10_of_the_rate_per_second": {"r²SCAN": -7.1, "HSE06": -6.7, "DD-PBE0": -6.9, "HISS": -8.1, "HSE06, relaxed": -6.8}, "range_in_decades": 1.4}, "250 °C": {"prefactor_THz": 7.3, "log10_of_the_rate_per_second": {"r²SCAN": -1.3, "HSE06": -1.1, "DD-PBE0": -1.2, "HISS": -2.1, "HSE06, relaxed": -1.1}, "range_in_decades": 1.0}, "400 °C": {"prefactor_THz": 7.4, "log10_of_the_rate_per_second": {"r²SCAN": 1.8, "HSE06": 2.0, "DD-PBE0": 1.9, "HISS": 1.3, "HSE06, relaxed": 2.0}, "range_in_decades": 0.8}}}, {"hop": "F moves to another place", "its_move_Å": 3.67, "its_metals": {"kept": "none", "lost": "In2", "gained": "GaZn"}, "saddles_on_the_way": 1, "film's_change": {"furthest_move": "F by 3.67 Å", "move_over_0.5_Å": "1 F, 2 O and 1 Zn", "bonds_broken": "1 Zn–O", "bonds_made": "1 In–O"}, "saddle": {"its_unstable_mode_moves_most": "F", "its_anions": [{"atom": "F", "its_metals_(and_how_many_O_each_has)": "Ga at 1.98 Å (4 O), Zn at 2.13 Å (3 O), In at 2.37 Å (5 O)", "Bader_charge_e": -0.81}], "atoms_within_3.5_Å_of_the_moving_F_xyz": "F 0.00 0.00 0.00; Ga 0.95 1.72 0.18; Zn -1.55 -1.25 -0.77; In 0.15 -0.57 2.30; O 1.66 0.71 1.65; O -1.07 -2.04 0.95; O 0.06 2.17 -1.42; O -2.53 0.29 -1.11; Zn -1.24 1.12 -2.37; O 3.03 0.05 -0.50; O -0.08 2.84 1.26; Ga 2.92 -0.57 1.21; O -0.77 -2.59 -1.94", "imaginary_wavenumber_cm⁻¹": 47}, "end": {"it_is": "a fluoride ion", "its_anions": [{"atom": "F", "its_metals_(and_how_many_O_each_has)": "Ga at 1.96 Å (4 O), Zn at 2.03 Å (3 O)", "Bader_charge_e": -0.8}]}, "end_over_the_start_eV": {"r²SCAN": 1.35, "HSE06": 1.3, "DD-PBE0": 1.32, "HISS": 1.38, "HSE06, relaxed": 1.3}, "barrier_eV": {"r²SCAN": 1.55, "HSE06": 1.46, "DD-PBE0": 1.47, "HISS": 1.5, "HSE06, relaxed": 1.47}, "barrier's_range_across_methods": {"eV": 0.08, "percent_of_their_mean": 5}, "zero-point_change_eV": 0.03, "rates": {"100 °C": {"prefactor_THz": 0.53, "log10_of_the_rate_per_second": {"r²SCAN": -9.2, "HSE06": -8.1, "DD-PBE0": -8.1, "HISS": -8.6, "HSE06, relaxed": -8.1}, "range_in_decades": 1.1}, "250 °C": {"prefactor_THz": 0.62, "log10_of_the_rate_per_second": {"r²SCAN": -3.1, "HSE06": -2.3, "DD-PBE0": -2.4, "HISS": -2.7, "HSE06, relaxed": -2.4}, "range_in_decades": 0.8}, "400 °C": {"prefactor_THz": 0.66, "log10_of_the_rate_per_second": {"r²SCAN": 0.2, "HSE06": 0.9, "DD-PBE0": 0.8, "HISS": 0.6, "HSE06, relaxed": 0.8}, "range_in_decades": 0.6}}}], "barriers_of_the_other_hops_that_were_found,_in_r²SCAN_at_the_lower_cutoff_eV": [1.61, 1.64, 1.72, 2.06, 2.17, 2.76]}], "note_on_the_runs": "A run of rough relaxations has up to four, with the time of all and the steps of the longest.", "run_times": ["rough r²SCAN relaxations of a search, in our DFT code, 6 runs (175 atoms): 180 to 781 s each on 4 vCPUs (AMD EPYC, Intel Xeon).", "rough r²SCAN bands, with their saddles and descents, in our DFT code, 25 runs (175 atoms): 250 to 3,459 s each on 4 vCPUs (AMD EPYC, AMD EPYC 9755, Intel Xeon).", "r²SCAN saddle search and single point, in our DFT code, 2 runs (175 atoms): 222 to 399 s each on 8 vCPUs (AMD EPYC).", "single points in HSE06, DD-PBE0, HISS, with the search for lower states, in our DFT code, 4 runs (175 atoms): 716 to 1,183 s each on 16 vCPUs (AMD EPYC, Intel Xeon 6975P-C).", "HSE06 saddle search and single point, in our DFT code, 2 runs (175 atoms): 754 to 1,241 s each on 16 vCPUs (AMD EPYC, AMD EPYC 9755).", "r²SCAN relaxation and single point, in our DFT code, 2 runs (175 atoms): 197 to 305 s each on 8 vCPUs (AMD EPYC).", "HSE06 relaxation and single point, in our DFT code, 2 runs (175 atoms): 668 to 764 s each on 16 vCPUs (AMD EPYC 9755).", "the whole cell's rough r²SCAN force constants, by finite differences, in our DFT code, 3 runs (175 atoms): 14,373 to 18,607 s each on 4 vCPUs (AMD EPYC, Intel Xeon)."]}